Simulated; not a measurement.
{"property": "how strain changes a point defect's energies", "host": "wurtzite ZnO", "formula": "ZnO", "defect": "Ga on a site of Zn paired with N on a site of O", "symbol": "Ga_Zn–N_O", "method": "Plane-wave PAW DFT, in a supercell of 300 sites with one k-point at Γ, Gaussian smearing of 0.01 eV and no symmetry, at 0 K and without vibrations, dispersion or spin–orbit coupling. Each charge starts from its own lowest site, structure and spin, which a search of many sites, rebonded shapes and random moves had found in r²SCAN and HSE06, without strain and with an older build. HSE06 relaxed the atoms to 0.005 eV/Å without strain, and to 0.01 at each strain of the series. DD-r²SCAN, r²SCAN and HSEsol each moved the atoms again, without strain. Each method has its own lattice and elastic constants, and its cutoff's middle is 510 eV in HSE06, 570 eV in DD-r²SCAN, 570 eV in r²SCAN and 570 eV in HSEsol. DD-r²SCAN is a dielectric-dependent global hybrid on r²SCAN, whose 23.1% of exact exchange is the inverse of r²SCAN's optical permittivity. Each relaxed cell was searched for lower electronic states, with an open shell's net spin held. A strained one starts from the unstrained structure and magnetic order, so another form may come lower under strain. Dipoles come from the stress less the perfect supercell's, averaged over the defect's own symmetry. Charged formation energies have Kumagai and Oba's correction, with r²SCAN's static permittivity and its slope in the strain. Their dipoles take the band edge's own slope, in place of the program's estimated offset.", "known_error": "Against measurements, and as a share of their mean size, HSE06 missed the volumes of 12 dopants in Si, Ge, GaAs and diamond by 20% on average, the pressure shifts of 16 levels in Si, Ge, GaAs and InP by 19%, and the traceless dipoles of 6 defects in Si and diamond by 26%, with every clear sign right. Most of those levels' shifts are largely the band's own. No other host was checked, and so no oxide or nitride.", "definitions": "Strain and stress are positive in tension. The conventional cell's a lies along x and its b in the plane of x and y, and tensors are listed as xx, yy, zz, yz, xz and xy. The elastic dipole is minus the formation energy's slope in the strain, with the atoms' chemical potentials fixed. The relaxation volume is that energy's slope in the pressure, where 1 Å³ is 6.24 meV/GPa. It's the crystal's change of volume at a fixed number of sites. An atom's listed neighbours are only its nearest, and may leave out bonds that are over about a tenth longer. A charged defect's values depend on where its electrons go, and have the Fermi level tied to the valence band's top unless they name the conduction band. Where a strain splits either edge, dipoles and slopes take its mean, while the series takes the highest valence state and the lowest conduction one. Under biaxial strain the crystal is a film on the named plane with a free face, and under uniaxial stress a bar along the named direction with free sides, both by linear elasticity. Slopes are for the printed orientation under each equivalent plane or direction. The series takes at each sign the one that lowers the energy most, as if the defect could turn. Each charge is oriented and turned by itself, so the difference of two charges' printed slopes needn't be a level's. The values hold only for the printed form and its copies under the host's symmetry. Any form on an unlike site or along an unlike bond (basal instead of along c, or the reverse) wasn't strained, though it can lie close in energy and have slopes of the other sign.", "notes": ["r²SCAN has no value for the charge +1, since its spin was shared out differently."], "host_crystal": {"space_group": "P6_3mc", "a_b_c_Å": {"HSE06": [3.249, 3.249, 5.221], "DD-r²SCAN": [3.226, 3.226, 5.176], "r²SCAN": [3.236, 3.236, 5.211], "HSEsol": [3.215, 3.215, 5.167]}, "volume_per_atom_Å3": {"HSE06": 11.94, "DD-r²SCAN": 11.66, "r²SCAN": 11.81, "HSEsol": 11.57}, "bulk_modulus_GPa": {"HSE06": 145, "DD-r²SCAN": 158, "r²SCAN": 150, "HSEsol": 158}, "elastic_constants_in_HSE06_GPa": {"C11": 213, "C12": 121, "C13": 105, "C33": 219, "C44": 43, "C66": 46}, "band_gap_eV": {"HSE06": 2.52, "DD-r²SCAN": 3.41, "r²SCAN": 1.26, "HSEsol": 2.48}, "gap_under_pressure_meV_per_GPa": {"HSE06": 16.1, "DD-r²SCAN": 15.4, "r²SCAN": 10.3, "HSEsol": 14.6}, "dipole_to_add_per_unit_charge_for_the_conduction_band_in_HSE06_eV": [1.6, 1.6, 3.6, 0.0, 0.0, 0.0]}, "states": [{"charge": 1, "net_spin_μB": 1, "structure_in_HSE06": {"point_group_within_0.04_Å": "m", "in_words": "One N has 1 Ga at 1.90 Å, 2 Zn at 2.00 Å and 1 Zn at 2.18 Å, and lies on a site of O, which in the perfect crystal has 4 neighbours at a mean 1.98 Å. One Ga has 3 O at 1.88 Å and 1 N at 1.90 Å, and lies on a site of Zn, which in the perfect crystal has 4 neighbours at a mean 1.98 Å. The largest moments, in μB, are 0.64 on N.", "nearest_atoms_Å": ["N 0.00 0.91 -0.28", "Ga 0.00 -0.91 0.27", "O -1.54 -1.80 -0.32", "O 0.00 -0.91 2.15", "O 1.54 -1.80 -0.32", "Zn 1.66 1.93 0.22", "Zn -1.66 1.93 0.22", "Zn 0.00 1.05 -2.45"]}, "Bader_charges_and_volumes_in_HSE06": "N -1.24 e and 14.5 Å³; Ga +1.87 e and 8.8 Å³; the perfect host's O -1.31 e and 13.4 Å³; the perfect host's Zn +1.31 e and 10.4 Å³", "elastic_dipole_eV": {"HSE06": [3.5, 3.3, -0.6, -1.0, 0.0, 0.0], "DD-r²SCAN": [3.9, 3.7, -0.3, -1.0, 0.0, 0.0], "HSEsol": [3.5, 3.2, -0.7, -1.1, 0.0, 0.0]}, "relaxation_volume_Å3": {"HSE06": 2.2, "DD-r²SCAN": 2.4, "HSEsol": 2.0}, "relaxation_volume_with_the_Fermi_level_at_the_conduction_band_Å3": {"HSE06": 4.8, "DD-r²SCAN": 4.9, "HSEsol": 4.3}, "slopes_of_the_formation_energy": {"meV_per_%_of_biaxial_strain": {"(0 0 1)": {"HSE06": -73, "DD-r²SCAN": -79, "HSEsol": -74}}, "meV_per_%_of_strain_under_uniaxial_stress": {"[1 0 0]": {"HSE06": -22, "DD-r²SCAN": -23, "HSEsol": -22}, "[1 1 0], [0 1 0]": {"HSE06": -20, "DD-r²SCAN": -21, "HSEsol": -19}}}}, {"charge": 0, "net_spin_μB": 0, "structure_in_HSE06": {"point_group_within_0.1_Å": "m", "in_words": "One Ga has 1 N at 1.84 Å and 3 O at 1.91 Å, and lies on a site of Zn, which in the perfect crystal has 4 neighbours at a mean 1.98 Å. One N has 1 Ga at 1.84 Å and 3 Zn at 1.95 to 1.96 Å, and lies on a site of O, which in the perfect crystal has 4 neighbours at a mean 1.98 Å.", "nearest_atoms_Å": ["Ga -0.76 0.44 0.29", "N 0.76 -0.44 -0.29", "O -0.83 2.25 -0.27", "O -2.37 -0.41 -0.28", "O -0.83 0.48 2.20", "Zn 0.82 -2.30 0.29", "Zn 2.40 0.44 0.29", "Zn 0.82 -0.47 -2.24"]}, "Bader_charges_and_volumes_in_HSE06": "Ga +1.84 e and 8.9 Å³; N -1.59 e and 14.3 Å³", "elastic_dipole_eV": {"HSE06": [-0.4, -0.5, -0.3, 0.0, 0.0, -0.1], "DD-r²SCAN": [-0.4, -0.4, -0.2, 0.0, 0.0, -0.1], "r²SCAN": [-0.3, -0.3, -0.1, 0.0, 0.0, 0.0], "HSEsol": [-0.3, -0.4, -0.1, 0.0, 0.0, -0.1]}, "relaxation_volume_Å3": {"HSE06": -0.4, "DD-r²SCAN": -0.3, "r²SCAN": -0.3, "HSEsol": -0.3}, "slopes_of_the_formation_energy": {"meV_per_%_of_biaxial_strain": {"(0 0 1)": {"HSE06": 6, "DD-r²SCAN": 6, "r²SCAN": 5, "HSEsol": 5}}, "meV_per_%_of_strain_under_uniaxial_stress": {"[1 0 0], [0 1 0]": {"HSE06": 1, "DD-r²SCAN": 1, "r²SCAN": 1, "HSEsol": 1}, "[1 1 0]": {"HSE06": 3, "DD-r²SCAN": 3, "r²SCAN": 2, "HSEsol": 2}}}}], "levels": [{"transition": "(+1/0)", "above_the_valence_band_eV": {"HSE06": 0.6, "DD-r²SCAN": 1.08, "HSEsol": 0.5}, "growth_of_its_distance_from_the_valence_band_meV_per_GPa": {"HSE06": -16, "DD-r²SCAN": -17, "HSEsol": -14}, "growth_of_its_distance_from_the_conduction_band_meV_per_GPa": {"HSE06": 33, "DD-r²SCAN": 32, "HSEsol": 29}}], "agreement_of_the_methods": "Each of the defect's volumes and slopes has 3 to 4 methods. Of the 7 that aren't close to zero, they agree on every sign, and their range is a median 11% of the largest size. They agree on the order of the charges' volumes.", "series_in_HSE06": {"hydrostatic_pressure": {"volume_change_%": [-1.5, 0.0, 1.5], "pressure_GPa": [2.25, 0.0, -2.1], "band_gap_eV": [2.559, 2.524, 2.489], "charge_+1": {"change_in_formation_energy_meV": [28, 0, -30], "the_same_at_the_conduction_band_meV": [63, 0, -65], "mean_distance_from_N_to_its_1_nearest_Ga_Å": [1.894, 1.902, 1.908], "mean_distance_from_Ga_to_its_3_nearest_O_Å": [1.871, 1.877, 1.884]}, "charge_0": {"change_in_formation_energy_meV": [-6, 0, 6], "mean_distance_from_Ga_to_its_1_nearest_N_Å": [1.836, 1.843, 1.85], "mean_distance_from_N_to_its_1_nearest_Ga_Å": [1.836, 1.843, 1.85]}, "(+1/0)_above_the_valence_band_eV": [0.57, 0.604, 0.641]}, "biaxial_strain_on_(0 0 1)": {"strain_%": [-2.0, -1.0, 0.0, 1.0, 2.0], "stress_GPa": [-4.88, -2.39, 0.0, 2.27, 4.43], "volume_change_per_unit_strain": 1.04, "band_gap_eV": [2.508, 2.519, 2.524, 2.523, 2.516], "rise_of_the_valence_top_beyond_its_mean_slope_meV": [2, 1, 0, 1, 3], "charge_+1": {"change_in_formation_energy_meV": [151, 75, 0, -72, -140], "the_same_at_the_conduction_band_meV": [135, 70, 0, -73, -148], "mean_distance_from_N_to_its_1_nearest_Ga_Å": [1.889, 1.895, 1.902, 1.909, 1.916], "mean_distance_from_Ga_to_its_3_nearest_O_Å": [1.868, 1.873, 1.877, 1.882, 1.887]}, "charge_0": {"change_in_formation_energy_meV": [-6, -5, 0, 8, 18], "mean_distance_from_Ga_to_its_1_nearest_N_Å": [1.833, 1.838, 1.843, 1.849, 1.856], "mean_distance_from_N_to_its_1_nearest_Ga_Å": [1.833, 1.838, 1.843, 1.849, 1.856]}, "(+1/0)_above_the_valence_band_eV": [0.447, 0.525, 0.604, 0.684, 0.763]}, "uniaxial_stress_along_[1 0 0]_unless_another_is_named": {"strain_%": [-1.0, 0.0, 1.0], "stress_GPa": [-1.33, 0.0, 1.3], "volume_change_per_unit_strain": 0.29, "band_gap_eV": [2.506, 2.524, 2.507], "rise_of_the_valence_top_beyond_its_mean_slope_meV": [17, 0, 16], "charge_+1": {"direction": ["[1 1 0]", null, "[1 0 0]"], "change_in_formation_energy_meV": [37, 0, -5], "the_same_at_the_conduction_band_meV": [19, 0, -22], "mean_distance_from_N_to_its_1_nearest_Ga_Å": [1.899, 1.902, 1.903], "mean_distance_from_Ga_to_its_3_nearest_O_Å": [1.876, 1.877, 1.879]}, "charge_0": {"direction": ["[1 1 0]", null, "[1 0 0]"], "change_in_formation_energy_meV": [-2, 0, 2], "mean_distance_from_Ga_to_its_1_nearest_N_Å": [1.842, 1.843, 1.845], "mean_distance_from_N_to_its_1_nearest_Ga_Å": [1.842, 1.843, 1.845]}, "(+1/0)_above_the_valence_band_eV": [0.565, 0.604, 0.612]}}, "run_times": ["HSE06 relaxation and search for lower states of the perfect supercell, in the DFT code (300 atoms): 42 s on one H200.", "HSE06 relaxation and search for lower states, in the DFT code, 2 runs (300 atoms): 56 to 74 s each on one H100.", "HSE06 relaxations and searches for lower states under strain of the perfect supercell, in the DFT code, 4 runs (300 atoms): 83 to 149 s each on one H200.", "HSE06 relaxations and searches for lower states under strain, in the DFT code, 2 runs (300 atoms): 342 to 477 s each on one H100.", "DD-r²SCAN relaxation and search for lower states of the perfect supercell, in the DFT code (300 atoms): 66 s on one H200.", "DD-r²SCAN relaxation and search for lower states, in the DFT code, 2 runs (300 atoms): 70 to 100 s each on one H100.", "r²SCAN relaxation and search for lower states of the perfect supercell, in the DFT code (300 atoms): 86 s on 32 vCPUs (AMD EPYC).", "r²SCAN relaxation and search for lower states, in the DFT code, 2 runs (300 atoms): 140 to 439 s each on 32 vCPUs (AMD EPYC 9755, Intel Xeon 6975P-C).", "HSEsol relaxation and search for lower states of the perfect supercell, in the DFT code (300 atoms): 69 s on one H100.", "HSEsol relaxation and search for lower states, in the DFT code, 2 runs (300 atoms): 64 to 95 s each on one H100."]}